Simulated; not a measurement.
{"formula": "La2PtGe6", "space_group": "C2/m", "property": "Bader charges", "method": {"name": "r²SCAN, with Bader's analysis of the density", "program": "our DFT code", "known_error": "In our tests on over 100 crystals, our DFT code's and VASP's mean charges of an element differed by 0.01 e in the median, and by about 0.3 e at most, in perchlorates, where our DFT code's match a calculation with all the electrons."}, "notes": ["Sites are numbered by element in the order of the structure's list, and are given only where an element's atoms differ by 0.05 e or more.", "A Bader charge is not an oxidation state: in a salt it's usually smaller, and in an alloy it also counts how the atoms share the space.", "Our own script averages the atoms' charges, and gives any maximum of the density on a bond between two like atoms of a non-metal or metalloid to those atoms.", "Electrons between the atoms, as in an electride, count as an atom's unless the density has a maximum there.", "The values leave out spin–orbit coupling."], "structure": {"cell": {"a": 8.227, "b": 8.404, "c": 11.469, "beta": 100.38}, "sites": [["La", "8j", 0.0836, 0.2498, 0.3346], ["Pt", "4i", 0.1976, 0, 0.7916], ["Ge", "4i", 0.0559, 0, 0.1085], ["Ge", "4i", 0.1426, 0, 0.5627], ["Ge", "4i", 0.36, 0, 0.4319], ["Ge", "4i", 0.5014, 0, 0.8914], ["Ge", "8j", 0.2228, 0.2774, 0.8914]], "relaxed_in": "r²SCAN", "starting_structure": "a guess, made by putting other elements into another crystal's structure, and relaxing or resizing it with learned potentials"}, "values": {"mean_charges_e": {"La": 1.5, "Pt": -1.12, "Ge": -0.31}, "charges_of_unlike_sites_e": {"Ge1": -0.05, "Ge2": -0.68, "Ge3": -0.93, "Ge4": -0.06, "Ge5": -0.09}, "mean_basin_volumes_Å3": {"La": 21.9, "Pt": 23.1, "Ge": 21.4}}, "ground_state": {"method": "r²SCAN", "program": "our DFT code", "energy_above_hull_meV_per_atom": 7, "magnetic_order": "none"}, "run_times": {"this_property": ["Our DFT code, r²SCAN single point with Bader charges (18 atoms, 240 k-points): 23 s on 16 vCPUs (AMD EPYC)."]}}